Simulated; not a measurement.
{"series": "Reactions of ZrH3Cl in the gas: exchange at Zr–Cl", "what_changes": "the other molecule", "about": "These values are gathered from the members' own records, and the series may have further members that aren't given here. A pair of members is compared in the methods that have both. The methods disagree on it if two put it in opposite orders, each by more than any stated margin, and it's otherwise too close to tell if one is within that margin. Signs are counted likewise. A percentage is null where the mean size is within the margin. Agreement between methods doesn't show that they're right.", "quantities": [{"quantity": "the reaction's enthalpy at 298 K, in kJ/mol", "methods_and_checks": ["Single points in def2-TZVPD in PySCF, on ωB97X-D3(BJ) structures (or in a few cases ωB97X-V's) that the learned potential OrbMol-v2 proposed, with harmonic thermal terms. Each is one reaction of free molecules in the gas, which was listed by rule, and the pair may react faster in another way. Against measurements on small molecules, ωB97M-V missed three of our five marks. Its reaction enthalpies are off by 7 kJ/mol on average (8%) in 27 cases with no transition metal, which passed, and by 20 (24%) in 14 with one, which missed. Its 16 rates of abstraction are off threefold on average, which passed. Its 12 other rates are off twentyfold, and their changes between like cases by 106%, which missed. The worst are its only two of transition metals: Ti(NMe2)4 with NH3 is ten million times too slow, for no known reason, and Fe(CO)4 with H2, which changes spin, 20,000 times too fast. Its 20 activation energies are off by 7 kJ/mol (42%), which missed. In that order CCSD(T), which lacks that Ti case, is off by 6%, 16%, elevenfold, eightfold and 21%. Four more cases have no calculated rate. Nearly all the rates are of silanes and germanes, and none is of Mo, W, Ru, Rh or Ir, nor of an exchange between centres, a silylation, an addition to an oxo or a transfer of O."], "members": [{"member": "ZrH3Cl + AlH3 → ZrH4 + AlH2Cl", "note": "Its own record has doubts.", "ωB97M-V": 58.6, "PW6B95-D3(BJ)": 62.1, "PBE0-D3(BJ)": 61.8, "r²SCAN-D4": 63.4}, {"member": "ZrH3Cl + BH3 → ZrH4 + BH2Cl", "note": "Its own record has doubts.", "ωB97M-V": 122.9, "PW6B95-D3(BJ)": 123.8, "PBE0-D3(BJ)": 122.0, "r²SCAN-D4": 127.5}, {"member": "ZrH3Cl + H2 → ZrH4 + HCl", "ωB97M-V": 209.4, "PW6B95-D3(BJ)": 215.5, "PBE0-D3(BJ)": 211.3, "r²SCAN-D4": 222.5}, {"member": "ZrH3Cl + SiH4 → ZrH4 + SiH3Cl", "ωB97M-V": 134.9, "PW6B95-D3(BJ)": 139.4, "PBE0-D3(BJ)": 138.2, "r²SCAN-D4": 143.5}], "agreement": {"margin": 4.0, "all methods": {"on_each_member's_sign": {"agree": 4, "disagree": 0}, "on_each_pair's_order": {"agree": 6, "disagree": 0}}, "PW6B95-D3(BJ) against ωB97M-V": {"on_each_member's_sign": {"agree": 4, "disagree": 0}, "on_each_pair's_order": {"agree": 6, "disagree": 0}, "mean_difference": 3.75, "mean_absolute_difference_as_percent_of_the_mean_size": 2.9, "mean_absolute_difference_in_changes_between_members_as_percent_of_their_mean_size": 3.6}, "PBE0-D3(BJ) against ωB97M-V": {"on_each_member's_sign": {"agree": 4, "disagree": 0}, "on_each_pair's_order": {"agree": 6, "disagree": 0}, "mean_difference": 1.87, "mean_absolute_difference_as_percent_of_the_mean_size": 1.8, "mean_absolute_difference_in_changes_between_members_as_percent_of_their_mean_size": 3.0}, "r²SCAN-D4 against ωB97M-V": {"on_each_member's_sign": {"agree": 4, "disagree": 0}, "on_each_pair's_order": {"agree": 6, "disagree": 0}, "mean_difference": 7.77, "mean_absolute_difference_as_percent_of_the_mean_size": 5.9, "mean_absolute_difference_in_changes_between_members_as_percent_of_their_mean_size": 6.3}}}]}